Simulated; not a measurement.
{"material": "R-3m Bi₂Te₃(0001) on P6₃mc ZnS(0001)A [4H polytype]", "family": "junctions of semiconductors and insulators", "design": {"substrate": "ZnS P6_3mc", "film": "Bi2Te3", "fit": 1}, "method": "One abrupt interface between two stoichiometric slabs in vacuum, at 0 K, with the film strained to the substrate. Indices are on the axes of each space group's standard setting. Each crystal was relaxed beforehand in r²SCAN+rVV10 in VASP. The learned potential PET-MAD ranked its faces and endings, and with D3 chose the arrangement, and but for magnetic metals and some other magnets set the film's thinning and inner displacements and each slab's far face, which DFT holds as they are. r²SCAN+rVV10 in our DFT code (PAW, 480 eV, dipole correction) relaxed up to 6 Å on each side of the interface, and the same atoms of each slab alone, for up to three pairs of endings. The values are those of the pair with the highest work of separation less the cost of its two cuts, which is the potential's less what the bare slabs gain in DFT. Band edges are those of the unstrained bulk crystals in HSE06, plus any spin–orbit shift, lined up by the atoms' potentials in each slab's middle, and followed to the interface along any field there. The spin–orbit shifts of Bi₂Te₃ are HSE06's own, on that build. They're how far the whole zone's edges move, against the mean potential, when the coupling is turned on. The spin–orbit shifts of ZnS are from r²SCAN in VASP.", "check_against_measurements": {"summary": "The valence offsets were compared with published measurements on 103 pairs, whatever face was measured, and the conduction offsets on 40, many of them derived from measured gaps. They were 0.91 and 0.93 eV off (root mean square). Half of the valence offsets were within 0.38 eV, but 19 missed by over 1 eV, and the worst by 3.9 eV. Sorted afterwards, those with a face that is said to be made neutral by a partly filled plane, or with a warning of a field, did no better than predicting no change, and those with a gap of over 6 eV were about 1.2 eV off. The work and the dipole are unchecked. About a fifth of the library was added after this comparison: most of its magnets, ordered alloys and semimetals, every crystal of over 24 atoms, and those with Pr, Nd or a noble gas.", "properties": {"valence offset": {"bar": "missed, with a mean error in a change of 0.92 eV, against a bar of 0.35 and 1.76 for predicting no change", "least_change_taken_as_resolved": "0.95 eV"}, "conduction offset": {"bar": "missed, with a mean error in a change of 0.70 eV, against a bar of 0.35 and 1.42 for predicting no change", "least_change_taken_as_resolved": "0.95 eV"}}}, "known_limit": "Our DFT code often warns that a k-mesh, which is shifted off Γ, lacks the crystal's symmetry. For 107 bulk crystals with that warning, the HSE06 gaps were within 0.1 eV of VASP's. Its effect on the slabs is untested.", "warnings": ["Nothing tests how far the two crystals would react in time, or whether this interface could be grown. Other faces, endings or oxygen contents can give very different values."], "caution": "Some of these results are doubtful; see the notes after them.", "substrate": {"formula": "ZnS", "space_group": "P6_3mc", "lattice_lengths_A": [3.796, 3.796, 12.425], "face": "(0001)A", "cells_in_the_ending": 4, "outer_planes_before_relaxing": "S, Zn₄ at 2.3 Å", "on_the_relaxed_bare_face": "each element's outermost atom lies at a depth of 0.0 Å for S and 1.4 Å for Zn", "hse06_gap_eV": 3.44, "r2scan_rvv10_gap_without_spin_orbit_coupling_eV": 2.73, "spin_orbit_coupling_included": true, "bare_ionisation_energy_eV": 6.92, "bare_electron_affinity_eV": 3.48}, "film": {"formula": "Bi2Te3", "space_group": "R-3m", "lattice_lengths_A": [4.393, 4.393, 31.582], "face": "(0001)", "cells_in_the_ending": 1, "outer_planes_before_relaxing": "Te, Bi at 1.7 Å", "on_the_relaxed_bare_face": "each element's outermost atom lies at a depth of 0.0 Å for Te and 1.7 Å for Bi", "note": "The lattice lengths are the unstrained crystal's, and the bare levels the strained film's.", "hse06_gap_eV": 0.08, "r2scan_rvv10_gap_without_spin_orbit_coupling_eV": 0.72, "spin_orbit_coupling_included": true, "bare_ionisation_energy_eV": 5.27, "bare_electron_affinity_eV": 5.19}, "fit": "3 cells of Bi₂Te₃(0001) on 4 of ZnS(0001)A, with [1-100] along [11-20], in 49.9 Å² and 109 atoms; the film is strained by −0.2% and −0.2% in the plane and +0.4% along its normal", "values": {"valence_offset_eV": 1.5, "conduction_offset_eV": -1.86, "work_of_separation_J_per_m2": 0.24, "shortest_distance_across_A": 2.51, "interface_dipole_eV": -0.15, "alignment": "straddling (type I), with the lower conduction edge in Bi₂Te₃ and the higher valence edge in Bi₂Te₃"}, "standard_errors": {}, "definitions": {"valence_offset_eV": "The film's valence edge less the substrate's.", "conduction_offset_eV": "The film's conduction edge less the substrate's.", "work_of_separation_J_per_m2": "The energy to part the interface into two relaxed slabs, with the film still strained.", "shortest_distance_across_A": "The shortest distance between an atom of the substrate and one of the film.", "interface_dipole_eV": "How far joining raises the film's levels against the substrate's, from where a common vacuum level puts them."}, "search": ["the learned potential PET-MAD, with D3's dispersion, relaxed 32 placings of 2 pairs of endings, and has a work of separation of 0.33 J/m² for this one", "ZnS(0001)A is made neutral by a partly filled outer plane, and ends, before relaxing and in 4 cells of its face, in S, Zn₄ at 2.3 Å", "Bi₂Te₃ ends, before relaxing and in one cell of its face, in Te, Bi at 1.7 Å", "this ZnS is the 4H polytype, with four planes of anions to a repeat"], "other_endings": ["in the same DFT with ZnS ending in another arrangement of the same planes, which ranks 0.05 J/m² behind: valence offset +1.50 eV, conduction offset −1.86 eV, dipole −0.18 eV and work of separation 0.24 J/m², with a bare ionisation energy of 6.96 eV for ZnS and Te–S nearest across (its joined cell's furthest atom, of Te, moved 1.17 Å; less sure, for a rearranged bare slab)"], "bonding": "shortest distance across 2.51 Å (Te–S, the film's atom first); contacts within 1.17 times their covalent radii and 0.7 Å of both atoms' shortest: Te–S 2.0 per nm² at 2.51 Å, Te–Zn 6.0 per nm² at 2.62–2.71 Å, Bi–S 2.0 per nm² at 2.80 Å", "structure": {"cell_A": [[7.592, 0.0, 0.0], [-3.796, 6.575, 0.0], [0.0, 0.0, 67.2]], "symbols": "S S S Zn Zn Zn Zn S S S S Zn Zn Zn Zn S S S S Zn Zn Zn Zn S S S S Zn Zn Zn Zn S S S S Zn Zn Zn Zn S S S S Zn Zn Zn Zn S S S S Zn Zn Zn Zn S S S S Zn Zn Zn Zn S Te Bi Te Bi Te Te Bi Te Bi Te Te Bi Te Bi Te Te Bi Te Bi Te Te Bi Te Bi Te Te Bi Te Bi Te Te Bi Te Bi Te Te Bi Te Bi Te Te Bi Te Bi Te", "substrate_atoms": 64, "positions_from_the_learned_potential_A": [[1.86, 5.5, 6.56], [3.79, 2.16, 6.56], [-1.86, 5.51, 6.56], [3.79, 6.14, 7.49], [5.31, 3.52, 7.49], [3.8, 0.01, 7.44], [2.28, 3.52, 7.49], [-0.0, 0.02, 9.76], [-1.89, 3.28, 9.76], [3.8, 0.0, 9.78], [1.88, 3.28, 9.76], [5.68, 1.09, 10.54], [3.79, 4.39, 10.55], [1.91, 1.09, 10.54], [-0.0, 4.41, 10.54], [5.69, 1.1, 12.87], [3.8, 4.38, 12.87], [1.9, 1.1, 12.87], [0.0, 4.38, 12.87], [0.0, 0.0, 13.65], [-1.9, 3.29, 13.65], [0.0, 6.57, 13.65], [1.9, 3.29, 13.65], [0.0, 0.0, 15.98], [-1.9, 3.29, 15.98], [0.0, 6.57, 15.98], [1.9, 3.29, 15.98], [1.9, 5.48, 16.76], [3.8, 2.19, 16.76], [-1.9, 5.48, 16.76], [0.0, 2.19, 16.76], [1.9, 5.48, 19.09], [3.8, 2.19, 19.09], [-1.9, 5.48, 19.09], [0.0, 2.19, 19.09], [0.0, 0.0, 19.87], [-1.9, 3.29, 19.87], [0.0, 6.57, 19.87], [1.9, 3.29, 19.87], [0.0, 0.0, 22.19], [-1.9, 3.29, 22.19], [0.0, 6.57, 22.19], [1.9, 3.29, 22.19], [5.69, 1.1, 22.97], [3.8, 4.38, 22.97], [1.9, 1.1, 22.97], [0.0, 4.38, 22.97], [5.68, 1.11, 25.33], [3.81, 4.41, 25.3], [1.91, 1.06, 25.3], [0.02, 4.37, 25.31], [-0.01, 0.03, 26.08], [-1.9, 3.31, 26.06], [0.0, 6.55, 26.09], [1.94, 3.26, 26.01], [-0.01, 0.07, 28.44], [-1.89, 3.33, 28.41], [0.0, 6.51, 28.46], [2.02, 3.2, 28.34], [1.94, 5.41, 29.04], [3.9, 2.13, 29.21], [-1.95, 5.5, 29.24], [0.06, 2.28, 29.18], [-0.0, 3.1, 31.36], [2.58, 1.59, 60.64], [0.05, 1.58, 58.93], [-2.48, 5.97, 56.86], [2.58, 1.58, 54.82], [0.05, 1.58, 53.09], [-2.48, 5.96, 50.07], [2.58, 5.96, 48.34], [0.05, 1.58, 46.3], [-2.48, 5.96, 44.25], [2.58, 5.96, 42.53], [0.05, 1.58, 39.5], [-2.48, 5.96, 37.78], [2.52, 1.55, 35.62], [0.01, 1.53, 33.6], [-2.39, 5.91, 31.91], [-1.22, 3.78, 60.64], [3.84, 3.78, 58.93], [5.11, 1.58, 56.86], [-1.22, 3.77, 54.82], [3.84, 3.77, 53.09], [5.11, 1.58, 50.07], [2.58, 1.58, 48.34], [3.84, 3.77, 46.3], [5.11, 1.58, 44.25], [2.58, 1.58, 42.53], [3.84, 3.77, 39.5], [5.11, 1.58, 37.78], [-1.19, 3.75, 35.61], [3.92, 3.78, 33.78], [4.76, 1.71, 31.81], [2.58, 5.97, 60.64], [0.05, 5.97, 58.93], [1.31, 3.78, 56.86], [2.58, 5.96, 54.82], [0.05, 5.96, 53.09], [1.31, 3.77, 50.07], [-1.22, 3.77, 48.34], [0.05, 5.96, 46.3], [1.31, 3.77, 44.25], [-1.22, 3.77, 42.53], [0.05, 5.96, 39.5], [1.31, 3.77, 37.78], [2.58, 6.01, 35.72], [0.12, 6.05, 33.67], [1.92, 4.64, 31.59]], "relaxed_positions_A": [[1.86, 5.5, 6.56], [3.79, 2.16, 6.56], [-1.86, 5.51, 6.56], [3.79, 6.14, 7.49], [5.31, 3.52, 7.49], [3.8, 0.01, 7.44], [2.28, 3.52, 7.49], [-0.0, 0.02, 9.76], [-1.89, 3.28, 9.76], [3.8, 0.0, 9.78], [1.88, 3.28, 9.76], [5.68, 1.09, 10.54], [3.79, 4.39, 10.55], [1.91, 1.09, 10.54], [-0.0, 4.41, 10.54], [5.69, 1.1, 12.87], [3.8, 4.38, 12.87], [1.9, 1.1, 12.87], [0.0, 4.38, 12.87], [0.0, 0.0, 13.65], [-1.9, 3.29, 13.65], [0.0, 6.57, 13.65], [1.9, 3.29, 13.65], [0.0, 0.0, 15.98], [-1.9, 3.29, 15.98], [0.0, 6.57, 15.98], [1.9, 3.29, 15.98], [1.9, 5.48, 16.76], [3.8, 2.19, 16.76], [-1.9, 5.48, 16.76], [0.0, 2.19, 16.76], [1.9, 5.48, 19.09], [3.8, 2.19, 19.09], [-1.9, 5.48, 19.09], [0.0, 2.19, 19.09], [0.0, 0.0, 19.87], [-1.9, 3.29, 19.87], [0.0, 6.57, 19.87], [1.9, 3.29, 19.87], [0.0, 0.0, 22.19], [-1.9, 3.29, 22.19], [0.0, 6.57, 22.19], [1.9, 3.29, 22.19], [5.69, 1.1, 22.97], [3.8, 4.38, 22.97], [1.9, 1.1, 22.97], [0.0, 4.38, 22.97], [5.63, 1.11, 25.32], [3.74, 4.42, 25.3], [1.85, 1.07, 25.3], [-0.04, 4.38, 25.28], [-0.07, 0.03, 26.13], [-1.96, 3.32, 26.07], [-0.05, 6.55, 26.09], [1.86, 3.27, 26.0], [-0.12, 0.09, 28.49], [-2.01, 3.36, 28.38], [-0.12, 6.49, 28.43], [1.82, 3.26, 28.31], [1.83, 5.44, 29.15], [3.69, 2.15, 29.05], [-2.08, 5.5, 29.32], [-0.1, 2.3, 29.25], [-0.02, 3.06, 31.46], [3.03, 1.49, 60.72], [0.5, 1.49, 59.01], [-2.03, 5.87, 56.94], [3.03, 1.48, 54.9], [0.5, 1.48, 53.17], [-2.03, 5.87, 50.15], [3.03, 5.87, 48.42], [0.5, 1.48, 46.38], [-2.03, 5.87, 44.33], [3.03, 5.87, 42.61], [0.5, 1.48, 39.58], [-2.03, 5.87, 37.86], [2.98, 1.53, 35.84], [-0.01, 1.28, 33.62], [-2.16, 5.86, 32.01], [-0.76, 3.68, 60.72], [4.3, 3.68, 59.01], [5.56, 1.49, 56.94], [-0.77, 3.67, 54.9], [4.29, 3.67, 53.17], [5.56, 1.48, 50.15], [3.03, 1.48, 48.42], [4.29, 3.67, 46.38], [5.56, 1.48, 44.33], [3.03, 1.48, 42.61], [4.29, 3.67, 39.58], [5.56, 1.48, 37.86], [-0.77, 3.7, 35.63], [4.34, 3.72, 33.92], [4.63, 1.88, 31.48], [3.03, 5.87, 60.72], [0.5, 5.87, 59.01], [1.77, 3.68, 56.94], [3.03, 5.87, 54.9], [0.5, 5.87, 53.17], [1.76, 3.67, 50.15], [-0.77, 3.67, 48.42], [0.5, 5.87, 46.38], [1.76, 3.67, 44.33], [-0.77, 3.67, 42.61], [0.5, 5.87, 39.58], [1.76, 3.67, 37.86], [3.07, 5.83, 35.92], [0.82, 6.43, 33.59], [2.03, 4.49, 31.67]], "largest_force_eV_per_A": 0.063}, "notes_on_the_results": {"warnings": ["ZnS's bare levels, and so the dipole, are those of its partly filled plane, and may be far from a real surface's. So may the line-up, where the crystals hardly bond.", "Spin–orbit coupling may close or invert Bi₂Te₃'s gap, so its edges may be out by a few tenths of an eV.", "Alone, the slab of ZnS has rearranged, moving an atom of S by 2.3 Å. Its bare levels are that slab's, and the work is measured against it.", "The comparison with measurements had no search of the whole zone, and took every spin–orbit shift from r²SCAN, so it doesn't test how the edges of Bi₂Te₃ are found here."]}, "run_times": ["structure search with the learned potential PET-MAD and D3 (109 atoms): 291 s on 16 vCPUs (AMD EPYC).", "r²SCAN+rVV10 potentials and edges of a bulk crystal in our DFT code, 2 runs (5 to 8 atoms): 7 s each on 16 vCPUs (AMD EPYC).", "HSE06 band edges of a bulk crystal in our DFT code, 2 runs (5 to 8 atoms): 10 to 20 s each on 16 vCPUs (AMD EPYC, Intel Xeon).", "r²SCAN+rVV10 relaxation of a slab in our DFT code, 5 runs (45 to 109 atoms): 53 to 1,353 s each on 16 vCPUs (AMD EPYC).", "r²SCAN+rVV10 single point of a slab in our DFT code, 5 runs (45 to 109 atoms): 36 to 259 s each on 16 vCPUs (AMD EPYC).", "HSE06 band edges of ZnS, at listed points and over the zone, in our DFT code (8 atoms): 13 s on 16 vCPUs (AMD EPYC).", "HSE06 band edges of Bi₂Te₃, at listed points and over the zone, in our DFT code (5 atoms): 14 s on 16 vCPUs (AMD EPYC).", "HSE06 band edges of Bi₂Te₃ over the zone, without and with spin–orbit coupling, each started from r²SCAN, in our DFT code (5 atoms): 174 s on 16 vCPUs (Intel Xeon)."]}